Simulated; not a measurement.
{"formula": "Ca2AgAtO6", "space_group": "R3", "property": "orbital make-up of the electronic states", "method": {"name": "r²SCAN, with Löwdin's projections of the states", "program": "our DFT code", "known_error": "In our tests on 61 crystals, our DFT code and VASP agreed within 0.05 eV on a centre and 1 point on a share nine times in ten, but another choice of orbitals often changes a share by 10 to 60% of itself, and typically moves a centre by 0.1 eV, or by 0.3 for an early metal's d and 0.7 for a metal's p."}, "notes": ["Our DFT code projects the states on free atoms' orbitals, made orthogonal by Löwdin's method, and our own script averages over energy, so counts and shares are approximate.", "A shell's centre is the mean energy of the middle 80% of its filled states, over all its element's atoms, and its marks are the means around their 10% and 90% points. Its count includes its share of the bonds, so a formally empty shell has one too.", "What a shell has below the lowest energy that is counted, as in the 2s bands of N, O and F, is left out, so its count can be short.", "Energies are from the Fermi level, and states are counted down to −12 eV. A shell may have gaps between its marks, so its centre is a mean and needn't be a level. Weight in a distant band can pull a mark far out, and the centre too.", "Densities of states are of both spins, and are converged to about 5%, except beside narrow peaks and in dips. Those at the Fermi level are averaged over about 0.1 eV, so beside a steep edge they take in its tail.", "The rest of the states lies in shells that aren't named, such as most elements' outer s, or in no orbital, as between the atoms. Most metals' empty p shells aren't projected on, so their neighbours' counts and shares take in part of that weight.", "The empty d shell of Ca is projected on for the shares, and not for the counts.", "The d shell of Ca is wide enough to take in part of the neighbours' states, so its weight at the Fermi level can be too high.", "These states are calculated without spin–orbit coupling, which would split At 6p.", "The remaining notes are on the crystal's structure and ground state.", "Nearly all the compounds of At from which the hull is built are copies of like elements' compounds, so a missing competing phase is likelier than usual.", "Spin–orbit coupling, left out unless a result names it, is strong in At. In our r²SCAN tests it raised four astatides' formation energies by 0.2 eV per At atom, lowered KAtF₄'s by as much, and narrowed the astatides' gaps by up to 0.9 eV.", "r²SCAN puts Cu's and Ag's filled d levels too high, so such a compound's gap is typically 0.8 to 1.5 eV too narrow, and can close."], "caution": "Some of these results are doubtful; see the notes after them.", "values": {"filled_shells": {"Ag 4d": {"electrons_per_atom": 9.7, "centre_eV": -2.11, "lower_mark_eV": -3.8, "upper_mark_eV": -0.3}, "At 6p": {"electrons_per_atom": 1.6, "centre_eV": -6.2, "lower_mark_eV": -6.4, "upper_mark_eV": -4.5}, "O 2p": {"electrons_per_atom": 5.0, "centre_eV": -2.72, "lower_mark_eV": -5.4, "upper_mark_eV": -1.1}}, "states_at_the_fermi_level_per_eV_per_atom": 0.06, "mean_states_per_eV_per_atom_in_ranges_from_the_fermi_level": {"−1.5 to 0 eV": 0.54, "−0.3 to 0 eV": 0.63, "0 to 0.3 eV": 0.026, "0 to 1.5 eV": 0.13}, "shares_at_the_fermi_level_percent": {"O 2p": 48, "Ag 4d": 46, "Ca 3d": 1, "the rest": 5}, "states_at_the_fermi_level_per_eV_per_atom_of_its_element": {"Ag 4d": 0.27, "Ca 3d": 0.003, "At 6p": 0.002, "O 2p": 0.048}}, "structure": {"cell": {"a": 5.784, "c": 14.871}, "sites": [["Ag", "3a", 0, 0, 0], ["Ca", "3a", 0, 0, 0.2177], ["Ca", "3a", 0, 0, 0.725], ["At", "3a", 0, 0, 0.512], ["O", "9b", 0.017, 0.7353, 0.5983], ["O", "9b", 0.0614, 0.3461, 0.1077]], "relaxed_in": "r²SCAN", "starting_structure": "a guess, made by putting other elements into another crystal's structure, with its cell estimated from like compounds, by learned potentials and a fit to DFT's volumes"}, "ground_state": {"method": "r²SCAN", "program": "our DFT code", "energy_above_hull_meV_per_atom": 56, "magnetic_order": "none"}, "notes_on_the_results": {"notes": ["Averaged over about 0.1 eV, the curve that gives the ranges' means has 0.194 at its own Fermi level, so the figures at the Fermi level depend much on how the states are smeared and sampled.", "Within 1.5 eV of the Fermi level the density of states, per eV and atom and averaged over about 0.1 eV, is highest (1.34) at −1.30 eV. Unaveraged, it is under 0.002, as in a gap or a very light band, from about −1.00 to −0.60 eV.", "The remaining notes are on the crystal's structure and ground state.", "Spin–orbit coupling takes the ground state's density of states at the Fermi level from 0.06 to 0.04 per eV per atom."]}, "run_times": {"this_property": ["Our DFT code, r²SCAN single point with density of states, 2 runs (10 atoms, 8×8×8 k-mesh, 14×14×14 k-mesh for the density of states): 54 to 57 s each on 16 vCPUs (Intel Xeon).", "Of these, the runs added for the analysis of the shells (methods run: r²SCAN) used 15 vCPU-minutes.", "Of these, the runs added for the analysis of the Fermi level (methods run: r²SCAN) used 14 vCPU-minutes.", "A calculation may also rest on runs that weren't added for it."]}}